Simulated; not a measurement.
{"property": "nucleation of a metal on a surface: a small cluster, flat against heaped", "metal": "Co", "atoms": 6, "substrate": "α-cristobalite SiO₂(101) with 2.4 OSiMe₃ and 2.4 OH per nm²", "series": ["Co clusters on α-cristobalite SiO₂(101) with 2.4 OSiMe₃ and 2.4 OH per nm², by the number of atoms", "Clusters of 6 atoms on α-cristobalite SiO₂(101) with 2.4 OSiMe₃ and 2.4 OH per nm², by the metal", "Clusters of 6 Co atoms, by the substrate"], "slab": "The slab was cut from the bulk crystal, with two sheets of tetrahedra. Its lowest layers are held at the bulk's places, and their cut bonds are capped with H. Its top was annealed with the learned potential PET-MAD-S 1.6, and r²SCAN+rVV10 then chose among several forms. SiMe₃ took the place of H in half of the silanols. Its cell has 160 atoms. The groups are crowded, and this is one of several ways to place them.", "method": "Plane-wave PAW DFT, with a dipole correction, a 2×2 k-mesh and 0.03 eV of Gaussian smearing, from which the energies are extrapolated to none. r²SCAN+rVV10 (cutoff 570 eV) chose the structures. PBEsol (510 eV) and rev-vdW-DF2 (510 eV) relaxed those again wherever they give a value, with no wider search. All are on r²SCAN+rVV10's lattice. HSE06+D3(BJ) (510 eV) gives single points on r²SCAN+rVV10's structures. In the DFT code each final energy had a search for lower electronic states with collinear spins, which doesn't try every magnetic order. There is no spin–orbit, zero-point or thermal term, and no vibrations were calculated. The free atom is in each method's lowest state, which needn't be the real atom's.", "search": "The learned potentials PET-MAD-S v1.6.0 and PET-OMat-S v1.0.0 (with D3) and a third one relaxed 714 random, grown and altered starts, some of them as deep as the lone adatom, and any that split or came within 4.3 Å of its periodic image was dropped. r²SCAN+rVV10 at 450 eV on a 1×1 k-mesh shifted off Γ began to relax 34 of their low structures, and went on with 10, of which 4 had the full settings. A potential also chose some of the relaxations' steps, but every structure here ends on DFT's own forces (at most 0.06 eV/Å, or 0.08 in the other relaxed methods). rev-vdW-DF2's values for the heaped cluster of 4 are from another structure, which another search had chosen, and which is 0.06 eV lower in that method.", "definitions": "A cluster is heaped if an atom sits on top of others, or stands over 1.2 Å above one and clearly further from the slab, so an upright one counts. Any other is called flat, and can be tilted, puckered or even three-dimensional. Either may be a saddle. One under which a bond of the slab has parted counts apart, as reacted. Reactions, alloying and defects weren't searched for. But for their difference, the energies are of the lower of flat and heaped, and a positive binding is a gain.", "known_errors": "This method missed our own marks against measurements. In r²SCAN+rVV10, dimers' binding on metals had a median error of 47% (0.09 eV; always guessing the measured median gives 34%), too strong in 6 of 14, with the right sign in 10 of 11 changes over 0.1 eV. Lone atoms' binding, nearly all on metals, had a median error of 26% (0.53 eV; always guessing the measured median gives 15%), too strong in 21 of 26, with the right sign in 48 of 62 changes over 0.1 eV. Whether the flat cluster of six is the lower gave the observed wetting in 50 of 59 pairs, and wrongly said 'wets' in 9 and 'does not wet' in 0, while guessing that metals alone are wetted gets 50. No nitride, silica or passivated face was among these. A search of twice the effort from another seed, on 25 random pairs of this sort, ended over 0.1 eV lower for 8 of 129 structures and as much higher for 1 (by at most 1.2 eV, or 11% of that one's binding against free atoms). It found 6 forms that the first hadn't, and missed 3. With a denser mesh (and a metal one layer thicker) or a wider sheet, the binding per atom of 12 clusters of four against free atoms moved by at most 0.09 eV (2%). Heaped less flat moved by at most 0.11 eV (10% of its mean size), but for one case whose new search missed the lowest heap, by 2.0 eV.", "doubts": ["Some of these results are doubtful; see the notes after them."], "note": "Its flat form's atoms differ in height by 1.1 Å, so that form isn't a level layer.", "energies_eV": {"heaped less flat, for the whole cluster (positive if flat is lower)": {"r²SCAN+rVV10": -3.06, "HSE06+D3(BJ)": -1.99}, "binding per atom, against lone adatoms": {"r²SCAN+rVV10": 1.82, "PBEsol": 2.72, "rev-vdW-DF2": 2.35, "HSE06+D3(BJ)": 1.14}, "binding of the last atom, against a lone adatom": {"r²SCAN+rVV10": 2.56, "PBEsol": 3.78, "rev-vdW-DF2": 3.49}, "energy per atom over the bulk metal": {"r²SCAN+rVV10": 2.27, "PBEsol": 2.41, "rev-vdW-DF2": 2.24}, "binding per atom, against free atoms": {"r²SCAN+rVV10": 2.62, "PBEsol": 3.41, "rev-vdW-DF2": 2.93, "HSE06+D3(BJ)": 1.73}, "binding against two clusters, of 4 and 2 atoms": {"r²SCAN+rVV10": 2.91, "PBEsol": 3.54, "rev-vdW-DF2": 3.69, "HSE06+D3(BJ)": 1.95}, "binding against two clusters, of 3 and 3 atoms": {"r²SCAN+rVV10": 3.53, "PBEsol": 3.48, "rev-vdW-DF2": 3.69}}, "agreement_on_the_sign": {"heaped less flat, for the whole cluster (positive if flat is lower)": "all 2 methods agree", "binding per atom, against lone adatoms": "all 4 methods agree"}, "changes_of_form": ["In PBEsol the flat cluster became heaped.", "In rev-vdW-DF2 the flat cluster didn't converge.", "Of the flat structures that r²SCAN+rVV10 followed, 7 became heaped and 2 reacted with the surface. So the one that is given may be barely stable, or a saddle."], "reacted_over_the_lowest_intact_in_r²SCAN+rVV10_eV": -1.97, "structures_in_r²SCAN+rVV10": {"surface_cell_ang": [[12.86, 0.0], [-2.05, 12.69]], "flat": {"shape": "three-dimensional", "raised_atoms": 0, "distances_between_neighbours_ang": [2.26, 2.27, 2.29, 2.3, 2.31, 2.33, 2.33, 2.35, 2.43], "each_atom's_nearest_in_the_slab_ang": ["H 3.62", "H 2.54", "H 2.10, H 2.31, C 2.62", "H 3.19, H 3.47, H 3.64", "H 1.88, C 2.34", "H 3.28"], "heights_over_the_clean_slab's_highest_atom_but_H_ang": [2.7, 2.47, 2.18, 2.87, 1.74, 2.8], "largest_move_of_a_slab_atom_but_H_ang": 1.33, "bader_charge_e": 0.06, "atoms'_Hirshfeld_moments_muB": [2.5, 2.3, 2.1, 2.5, 2.0, 2.5], "moment_of_the_cell_muB": 14.0, "highest_filled_and_lowest_empty_level_on_the_mesh_from_the_vacuum_eV": [-4.17, -3.31], "binding_within_the_cluster_lifted_off_and_frozen_eV": 12.15, "binding_of_that_frozen_cluster_to_the_slab_eV": 0.53, "distance_to_its_periodic_image_ang": 9.1, "atoms_from_its_middle_ang": ["Co -1.63 -2.55 0.24", "Co 0.15 -1.11 0.01", "Co -0.18 1.17 -0.28", "Co 1.69 2.34 0.41", "Co 1.91 0.39 -0.72", "Co -1.94 -0.24 0.34"], "nearest_slab_atoms_ang": ["H 3.35 0.81 -1.85", "H -0.33 1.64 -2.32", "H -1.67 2.48 -1.45", "C 3.31 -0.09 -2.53", "H 3.41 -1.02 -1.96", "H -0.18 -0.63 -2.47", "C -1.08 2.45 -2.38", "Si 1.90 -0.02 -3.79", "H 0.82 -2.02 -2.91", "H -0.55 3.39 -2.48", "H 1.65 2.38 -3.24", "C 0.45 -1.05 -3.26", "H 4.26 0.04 -3.07"]}, "heaped": {"shape": "three-dimensional", "raised_atoms": 3, "distances_between_neighbours_ang": [2.23, 2.25, 2.26, 2.27, 2.29, 2.3, 2.3, 2.32, 2.34, 2.35, 2.41, 2.43, 3.18, 3.22], "each_atom's_nearest_in_the_slab_ang": ["H 2.86, H 3.26", "O 2.09", "H 2.52, H 2.66", "H 3.04, H 3.32, H 3.48", "H 2.06, H 2.30, O 2.38, C 2.56", "H 2.02, H 2.25, C 2.50"], "heights_over_the_clean_slab's_highest_atom_but_H_ang": [0.29, -1.84, -0.65, 1.08, -1.13, -0.05], "largest_move_of_a_slab_atom_but_H_ang": 1.65, "bader_charge_e": 0.24, "atoms'_Hirshfeld_moments_muB": [2.4, 2.2, 2.4, 2.5, 2.1, 2.1], "moment_of_the_cell_muB": 14.0, "highest_filled_and_lowest_empty_level_on_the_mesh_from_the_vacuum_eV": [-3.46, -2.7], "binding_within_the_cluster_lifted_off_and_frozen_eV": 14.44, "binding_of_that_frozen_cluster_to_the_slab_eV": 1.29, "distance_to_its_periodic_image_ang": 9.8, "atoms_from_its_middle_ang": ["Co -1.50 -0.36 0.67", "Co -0.66 0.14 -1.46", "Co 0.30 -1.53 -0.27", "Co 0.66 -0.17 1.46", "Co 1.51 0.39 -0.75", "Co -0.31 1.53 0.34"], "nearest_slab_atoms_ang": ["H -1.54 3.12 0.34", "H 3.26 -0.47 -0.07", "O -1.60 1.16 -3.03", "H 0.04 3.62 -0.41", "H 3.43 -0.25 -1.86", "O 2.41 2.06 -2.19", "C -0.84 3.96 0.16", "H 1.55 -1.51 -2.46", "C 3.97 -0.31 -0.91", "H -1.10 -3.78 -0.34", "H -1.92 2.06 -2.87", "H 1.92 3.04 0.95", "H 3.23 1.87 0.96", "H -3.79 -1.67 -0.45", "H -0.51 4.36 1.12", "H 4.51 0.63 -0.75", "H -2.92 -1.91 -1.95", "O -0.79 -0.88 -4.38", "C 2.94 2.86 0.62", "Si -1.58 0.51 -4.54", "H -2.17 -3.53 1.02", "O 2.22 -2.09 -2.90", "Si 3.23 3.19 -1.19"]}, "reacted": {"shape": "three-dimensional", "distances_between_neighbours_ang": [2.29, 2.3, 2.31, 2.31, 2.32, 2.38, 2.39, 2.4, 2.43, 2.45, 2.63, 2.71], "each_atom's_nearest_in_the_slab_ang": ["H 1.69, H 1.72, H 1.78", "H 1.69, O 2.20, C 2.43", "H 1.90, O 2.17", "H 1.66, H 1.67, C 2.00, C 2.11", "O 1.97, H 2.05, C 2.09", "H 1.71, O 1.87"], "heights_over_the_clean_slab's_highest_atom_but_H_ang": [-0.14, -1.27, -1.93, -0.49, -1.95, -2.3], "slab_bonds_parted": {"C–H": 2, "H–O": 1}, "largest_move_of_a_slab_atom_but_H_ang": 2.0, "bader_charge_e": 2.71, "atoms'_Hirshfeld_moments_muB": [1.7, 1.6, 2.0, 1.0, 2.0, 1.7], "moment_of_the_cell_muB": 10.0, "highest_filled_and_lowest_empty_level_on_the_mesh_from_the_vacuum_eV": [-3.06, -2.51], "distance_to_its_periodic_image_ang": 8.9, "atoms_from_its_middle_ang": ["Co 0.43 0.09 1.20", "Co 0.42 2.25 0.08", "Co -1.11 0.46 -0.58", "Co -1.34 -1.34 0.86", "Co 0.35 -1.82 -0.60", "Co 1.25 0.35 -0.95"], "nearest_slab_atoms_ang": ["H -0.02 -1.40 1.85", "H -1.33 0.28 1.30", "H 1.62 1.14 0.52", "O 1.64 -1.19 -1.94", "H -0.72 3.68 -0.64", "C -3.14 -1.21 -0.02", "H -0.89 -3.34 -1.18", "C -1.13 -3.20 -0.11", "H 1.48 3.03 1.78", "O -2.30 1.79 -1.83", "O 1.72 3.44 -1.24", "H -0.73 3.79 1.18", "C -1.30 3.95 0.26", "H -3.28 -0.73 -0.99", "Si -2.98 -3.03 -0.07", "H -3.83 -0.76 0.69", "H -0.68 -4.01 0.46", "C 1.96 3.99 1.56", "H -2.18 3.30 0.33", "H -2.85 2.51 -1.51", "O -1.27 0.20 -3.51", "Si 2.78 4.16 -0.12", "H 3.42 -0.76 1.05", "H 1.25 4.80 1.73", "Si 1.64 -1.58 -3.49", "Si -2.15 1.54 -3.46", "H 1.33 -4.76 0.53", "O 1.97 2.11 -3.70", "H -3.10 -3.85 2.27"]}}, "states_in_HSE06+D3(BJ)": {"flat": {"moment_of_the_cell_muB": 14.0, "highest_filled_and_lowest_empty_level_on_the_mesh_from_the_vacuum_eV": [-4.21, -2.63]}, "heaped": {"moment_of_the_cell_muB": 14.0, "highest_filled_and_lowest_empty_level_on_the_mesh_from_the_vacuum_eV": [-3.79, -1.95]}, "clean slab": {"band_edges_from_the_vacuum_on_a_2x2_mesh_through_Gamma_eV": [-7.51, -0.78]}, "D3's_part_of_heaped_less_flat_which_can_jump_with_coordination_eV": -0.75}, "lone_adatom": {"binding_against_the_free_atom_eV": {"r²SCAN+rVV10": 0.8, "PBEsol": 0.7, "rev-vdW-DF2": 0.58, "HSE06+D3(BJ)": 0.59}, "in_r²SCAN+rVV10": {"each_atom's_nearest_in_the_slab_ang": ["O 2.08"], "heights_over_the_clean_slab's_highest_atom_but_H_ang": [-2.02], "largest_move_of_a_slab_atom_but_H_ang": 0.51, "bader_charge_e": 0.15, "atoms'_Hirshfeld_moments_muB": [2.7], "moment_of_the_cell_muB": 3.0, "highest_filled_and_lowest_empty_level_on_the_mesh_from_the_vacuum_eV": [-3.64, -2.06]}}, "free_atom's_unpaired_electrons": {"r²SCAN+rVV10": 3.0, "PBEsol": 3.0, "rev-vdW-DF2": 3.0, "HSE06+D3(BJ)": 3.0}, "bulk_metal_cohesive_energy_eV": {"r²SCAN+rVV10": 4.89, "PBEsol": 5.82, "rev-vdW-DF2": 5.17}, "fcc_Co_over_the_hcp_that_is_the_reference_eV": {"r²SCAN+rVV10": -0.04, "PBEsol": 0.02, "rev-vdW-DF2": 0.02}, "clean_slab_in_r²SCAN+rVV10": {"band_edges_from_the_vacuum_on_a_2x2_mesh_through_Gamma_eV": [-6.86, -0.93]}, "other_runs": "Those of the lone adatom, the clean slab and the other references are in this pair's record of two atoms, and each smaller cluster's in its own.", "notes_on_the_results": {"doubts": ["Under the lone adatom, a slab atom over 4.5 Å away moved by 0.5 Å, so its energy may include a change of the surface itself.", "The lone adatom lies 2.0 Å below the slab's highest atom but H, and so in the surface or a hollow of it.", "Under the flat cluster of 5, a slab atom over 4.5 Å away moved by 1.5 Å, so its energy may include a change of the surface itself.", "An atom of the flat cluster of 5 lies 1.9 Å below the slab's highest atom but H, and so in the surface or a hollow of it.", "Under the heaped cluster of 5, a slab atom over 4.5 Å away moved by 0.7 Å, so its energy may include a change of the surface itself.", "An atom of the heaped cluster of 5 lies 2.0 Å below the slab's highest atom but H, and so in the surface or a hollow of it.", "Under the flat cluster, a slab atom over 4.5 Å away moved by 0.6 Å, so its energy may include a change of the surface itself.", "Under the heaped cluster, a slab atom over 4.5 Å away moved by 1.2 Å, so its energy may include a change of the surface itself.", "An atom of the heaped cluster lies 1.8 Å below the slab's highest atom but H, and so in the surface or a hollow of it.", "In r²SCAN+rVV10 the lone adatom has sunk into the surface, while 3 of the 6 atoms of the cluster that the energies use lie over 1.5 Å higher. So its bindings against lone adatoms include the cost of bringing those up, and don't say how atoms bind when they meet on top of the surface.", "The flat cluster rests on top of the surface's caps, 3.6 Å higher than the foot of the heaped one, which reaches between them, so heaped less flat isn't a preference of shape. Starts at the lone adatom's depth left no lower intact flat one, though a flat one between them may have been missed.", "With 2, 3, 4, 5 and 6 Co a reacted structure lies lower in r²SCAN+rVV10, so the intact ones that the energies use are only metastable.", "The program questioned the state or energy of the lone adatom in HSE06+D3(BJ) (dispersion_reference_change) and the flat cluster in HSE06+D3(BJ) (unfinished_search)."]}, "run_times": ["relaxations with a learned potential, and not DFT, 4 runs (166 atoms): 2 to 46 s each on one shared H100.", "search for a cluster's structures on the learned potential PET-MAD-S v1.6.0 (166 atoms): 3,827 s on 8 vCPUs (AMD EPYC).", "search for a cluster's structures on the learned potential PET-OMat-S v1.0.0 (166 atoms): 2,618 s on 8 vCPUs (AMD EPYC).", "r²SCAN+rVV10 points of a first look at a cluster (first steps chosen on PET-MAD-S v1.6.0, corrected to them), in the DFT code, 7 runs (166 atoms): 408 to 1,050 s each on 8 vCPUs (AMD EPYC 9755, Intel Xeon).", "r²SCAN+rVV10 points of a first look at a cluster (first steps chosen on PET-OMat-S v1.0.0, corrected to them), in the DFT code, 12 runs (166 atoms): 315 to 1,768 s each on 8 vCPUs (AMD EPYC, AMD EPYC 9755, Intel Xeon).", "r²SCAN+rVV10 points of a first look at a cluster, in the DFT code, 5 runs (166 atoms): 404 to 899 s each on 8 vCPUs (AMD EPYC, AMD EPYC 9755, Intel Xeon).", "r²SCAN+rVV10 points that relax a cluster (first steps chosen on PET-MAD-S v1.6.0, corrected to them), in the DFT code, 2 runs (166 atoms): 3,047 to 5,797 s each on 8 vCPUs (AMD EPYC, Intel Xeon).", "r²SCAN+rVV10 points that relax a cluster (first steps chosen on PET-OMat-S v1.0.0, corrected to them), in the DFT code, 2 runs (166 atoms): 1,374 to 6,193 s each on 8 vCPUs (AMD EPYC, Intel Xeon).", "r²SCAN+rVV10 points that relax a cluster, in the DFT code, 4 runs (166 atoms): 484 to 1,124 s each on 8 vCPUs (AMD EPYC, AMD EPYC 9755, Intel Xeon).", "r²SCAN+rVV10 points that relax a cluster, with the search for lower states (first steps chosen on PET-OMat-S v1.0.0, corrected to them), in the DFT code (166 atoms): 3,109 s on 16 vCPUs (AMD EPYC 9755).", "r²SCAN+rVV10 points that relax a cluster, with the search for lower states, in the DFT code, 2 runs (166 atoms): 6,055 to 6,194 s each on 16 vCPUs (Intel Xeon).", "r²SCAN+rVV10 points that relax a cluster, with the search for lower states (first steps chosen on PET-MAD-S v1.6.0, corrected to them), in the DFT code, 2 runs (166 atoms): 2,466 to 5,714 s each on 16 vCPUs (AMD EPYC, Intel Xeon).", "search for a cluster's structures at the lone adatom's depth, on the learned potential PET-MAD-S v1.6.0, 2 runs (166 atoms): 480 to 795 s each on 16 vCPUs (AMD EPYC, Intel Xeon).", "search for a cluster's structures at the lone adatom's depth, on the learned potential PET-OMat-S v1.0.0, 2 runs (166 atoms): 509 to 613 s each on 16 vCPUs (AMD EPYC, Intel Xeon).", "r²SCAN+rVV10 points of a first look at a cluster (first steps chosen on PET-MAD-S v1.6.0, corrected to them), in the DFT code, 5 runs (166 atoms): 26 to 39 s each on one H100.", "r²SCAN+rVV10 points of a first look at a cluster (first steps chosen on PET-OMat-S v1.0.0, corrected to them), in the DFT code, 5 runs (166 atoms): 26 to 41 s each on one H100.", "r²SCAN+rVV10 points that relax a cluster (first steps chosen on PET-MAD-S v1.6.0, corrected to them), in the DFT code (166 atoms): 128 s on one H100.", "r²SCAN+rVV10 points that relax a cluster (first steps chosen on PET-OMat-S v1.0.0, corrected to them), in the DFT code (166 atoms): 116 s on one H100.", "PBEsol points that relax a cluster, with the search for lower states (first steps chosen on PET-OMat-S v1.0.0, corrected to them), in the DFT code (166 atoms): 1,547 s on 16 vCPUs (AMD EPYC).", "rev-vdW-DF2 points that relax a cluster, with the search for lower states (first steps chosen on PET-OMat-S v1.0.0, corrected to them), in the DFT code (166 atoms): 2,657 s on 16 vCPUs (Intel Xeon).", "rev-vdW-DF2 points that relax a cluster, with the search for lower states, in the DFT code, 3 runs (166 atoms): 999 to 2,593 s each on 16 vCPUs (AMD EPYC, Intel Xeon).", "HSE06+D3(BJ) single point of a cluster on its slab, with the search for lower states, in the DFT code, 2 runs (166 atoms): 626 to 922 s each on one H100.", "r²SCAN+rVV10 single points of a cluster lifted off its slab, with the search for lower states, in the DFT code, 2 runs (6 atoms): 1,985 to 2,151 s each on 8 vCPUs (Intel Xeon).", "PBEsol points that relax a cluster, with the search for lower states, in the DFT code (166 atoms): 1,285 s on 16 vCPUs (Intel Xeon)."]}